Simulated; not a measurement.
{"subject": "Diffusion of O as an interstitial, or on a site beside an interstitial N atom, along the (10-11) twin boundary of TaN (WC type)", "series": ["Interstitials diffusing along the (10-11) twin boundary of TaN (WC type), in which the moving element changes", "Diffusion of O as an interstitial, or on a site beside an interstitial N atom, along grain boundaries of TaN (WC type), in which the boundary changes"], "method": "Plane-wave PAW r²SCAN, at a cutoff of 540 eV, with no spin–orbit coupling, zero-point energy, tunnelling or entropy. The periodic cell has 256 sites and one defect, 9.7 Å from its images. Its size is fixed, as are the atoms at its second boundary, 15.5 Å away. The perfect crystal's cell has 128 sites, and meshes that are about as dense. A learned potential proposed the defect's forms and the hops between them, some of several atoms at once, within about 4.5 Å of the boundary. An optimiser of ours then relaxed on r²SCAN's forces the forms that might be lowest, and the forms and saddles of the lowest routes, aiming at 0.03 eV/Å, on 4 k-points and with a Gaussian smearing of 0.25 eV. Those runs had no spin. It passed by those of the host's hops that the potential, corrected by the case's DFT results, put about 0.3 eV or more under their route's top. Hops in which atoms pass from site to site in a ring round the cell were left out. Each relaxed hop was traced from end to end, in steps that move no atom by more than about 1 Å, so a short one may have no points but its ends and its top. No frequencies were calculated. Each energy is a single point on 21 k-points, with a search for lower electronic states, extrapolated from a smearing of 0.15 eV. There the program solves a few k-points and interpolates to the rest, and the search's trials take a coarser mesh. The other methods are such single points on r²SCAN's deciding structures, on 21 k-points, scaled to their own volume of TaN: PBEsol (510 eV, lengths × 0.9954) and RPBE (510 eV, lengths × 1.0098). Lengths, charges and moments are r²SCAN's. A route is a chain of hops that carries O on without end, at least partly along the named direction, and its migration barrier is its highest point over that defect's lowest form. A guest and its vacancy or extra atom travel together, within about half the cell's width, so routes on which they part are left out. Of the host's atoms only N was sent from site to site, so forms and routes with antisites weren't sought, though any that turned up count. They could raise or lower the barrier. Each migration barrier counts from the lowest state in its own cell, so where the boundary binds the mover it can have a higher one than the crystal and still carry more.", "known_errors": "In random cases without a gap, a second search, twice as hard and on another potential, changed the easiest direction's value by 0.03 eV on average (2% of the mean value), and by over 0.1 eV in 4 of 32, and the other direction's by 0.02 eV on average (1% of the mean value), and by over 0.1 eV in 3 of 32. In tests, mostly of metals' grain boundaries, a new search in a cell of about twice the area changed the easiest direction's value by 0.15 eV on average (8% of the mean value), and by over 0.1 eV in 7 of 12, and the other direction's by 0.13 eV on average (6% of the mean value), and by over 0.1 eV in 3 of 11. One ordered boundary or interface at 0 K isn't a real one, which is more disordered and has many routes.", "lab_check": "Too few measurements could be compared to pass or fail our migration barriers in conducting compounds. The mean error of r²SCAN was 1.56 eV for 3 loosely measured activation energies of guests in films of TiN (205% of their size, with all of ours too high). Such measurements disagree widely, and a film may have open gaps between its grains.", "clean_boundary": {"method": "r²SCAN", "crystal": "WC type", "disorientation_deg": 82.79, "energy_J_m2": 1.628, "excess_volume_A": 0.28, "work_of_separation_J_m2": 4.86, "roomiest_hole_radius_A": 2.07, "roomiest_hole_radius_in_the_bulk_A": 1.84, "repeat_in_coincidence_cells": 1, "found_by": "A search of 859 trials on interatomic potentials, ranked by the learned PET-MAD, varied the grains' slide, the boundary's number of atoms and its repeat, at the crystal's composition. r²SCAN relaxed the lowest candidates, and this is the lowest of those that ended soundly, or the simplest that ties with it."}, "in_the_perfect_crystal": [{"defect": "O as an interstitial, or on a site beside an interstitial N atom", "searched": {"PET-MAD": {"starts": 83, "forms": 16, "paths": 301}, "r²SCAN": {"forms": 1, "paths": 1}}, "forms": [{"form": "A", "O": {"neighbours_A": {"Ta": [1.86, 1.86, 1.86], "N": [2.35, 2.35, 2.35, 2.35, 2.35, 2.35]}, "next_atom_beyond_those_A": 3.35, "Voronoi_volume_A3": 8.2, "from_the_nearest_N_site_A": 2.23, "Bader_charge_e": -1.19}, "over_the_lowest_form_eV": {"r²SCAN": 0.0}}], "main_hops": [{"hop": 1, "between_forms": ["A", "A"], "atoms_that_move_A": [["O", 2.88]], "O_at_the_top": {"neighbours_A": {"N": [2.04, 2.04, 2.04], "Ta": [2.22, 2.22, 2.22, 2.22, 2.22, 2.22]}, "next_atom_beyond_those_A": 3.32, "Voronoi_volume_A3": 8.0, "Bader_charge_e": -1.31}, "top_over_its_two_ends_eV": {"r²SCAN": [4.25, 4.25]}, "top_over_the_lowest_form_eV": {"r²SCAN": 4.25}}], "lowest_route_in_any_direction": {"hops_in_a_repeat": 1, "repeat_A": 2.88, "highest_hop": 1, "migration_barrier_eV": {"r²SCAN": 4.25, "PBEsol": 3.6, "RPBE": 3.76}}}], "at_the_boundary": [{"defect": "O as an interstitial, or on a site beside an interstitial N atom", "searched": {"PET-MAD": {"starts": 154, "forms": 49, "paths": 708}, "r²SCAN": {"forms": 5, "paths": 4}}, "forms": [{"form": "A", "O": {"height_A": 0.0, "neighbours_A": {"Ta": [2.01, 2.01, 2.09, 2.09]}, "next_atom_beyond_those_A": 2.38, "Voronoi_volume_A3": 9.3, "from_the_nearest_N_site_A": 2.26, "Bader_charge_e": -1.3}, "over_the_lowest_form_eV": {"r²SCAN": 0.0}}, {"form": "B", "O": {"height_A": 0.87, "neighbours_A": {"Ta": [2.01, 2.11, 2.13, 2.18], "N": [2.38]}, "next_atom_beyond_those_A": 2.58, "Voronoi_volume_A3": 10.9, "from_the_nearest_N_site_A": 0.22, "Bader_charge_e": -1.31}, "N_atom_farthest_off_a_site": {"height_A": 0.03, "neighbours_A": {"Ta": [1.97, 2.02, 2.04, 2.08]}, "next_atom_beyond_those_A": 2.38, "Voronoi_volume_A3": 9.3, "from_the_nearest_N_site_A": 2.19}, "O_to_that_A": 2.38, "host_atoms_well_off_their_sites": 1, "over_the_lowest_form_eV": {"r²SCAN": 1.35}}, {"form": "C", "O": {"height_A": 0.02, "neighbours_A": {"Ta": [1.99, 1.99, 2.12, 2.14]}, "next_atom_beyond_those_A": 2.42, "Voronoi_volume_A3": 9.7, "from_the_nearest_N_site_A": 2.31, "Bader_charge_e": -1.32}, "host_atoms_well_off_their_sites": 1, "over_the_lowest_form_eV": {"r²SCAN": 2.73}}], "main_hops": [{"hop": 1, "between_forms": ["B", "C"], "atoms_that_move_A": [["O", 2.23]], "O_at_the_top": {"height_A": 0.23, "neighbours_A": {"Ta": [1.88, 1.91]}, "next_atom_beyond_those_A": 2.14, "Voronoi_volume_A3": 11.1, "Bader_charge_e": -1.27}, "top_over_its_two_ends_eV": {"r²SCAN": [2.27, 0.89]}, "top_over_the_lowest_form_eV": {"r²SCAN": 3.61}}], "lowest_route_along_[1-210]": {"hops_in_a_repeat": 4, "repeat_A": {"[1-210]": 1.47, "[10-1-2]": 3.85}, "highest_hop": 1, "migration_barrier_eV": {"r²SCAN": 3.61, "PBEsol": 3.47, "RPBE": 3.17}}, "lowest_route_along_[10-1-2]": {"hops_in_a_repeat": 4, "repeat_A": {"[1-210]": 1.47, "[10-1-2]": 3.85}, "highest_hop": 1, "migration_barrier_eV": {"r²SCAN": 3.61, "PBEsol": 3.47, "RPBE": 3.17}}}], "result": {"in the perfect crystal": {"migration_barrier_eV": {"r²SCAN": 4.25, "PBEsol": 3.6, "RPBE": 3.76}}, "along [1-210]": {"migration_barrier_eV": {"r²SCAN": 3.61, "PBEsol": 3.47, "RPBE": 3.17}}, "along [10-1-2]": {"migration_barrier_eV": {"r²SCAN": 3.61, "PBEsol": 3.47, "RPBE": 3.17}}, "segregation_energy_eV_negative_if_bound": {"r²SCAN": -3.23, "PBEsol": -3.23, "RPBE": -2.91}, "easiest_top_over_the_lowest_state_in_the_perfect_crystal_eV": {"r²SCAN": 0.38, "PBEsol": 0.25, "RPBE": 0.25}, "easiest_direction_less_the_perfect_crystal_eV": {"r²SCAN": -0.64, "PBEsol": -0.13, "RPBE": -0.6}, "agreement": "The methods agree on the sign. In r²SCAN, PBEsol and RPBE the migration barrier is lower along the boundary. They span 0.51 eV, or 80% of the largest.", "with_the_segregation_energy_counted": {"about": "That difference plus the segregation energy is the change in the activation energy of the flux that this defect carries, while it's dilute and in equilibrium with the perfect crystal. A strongly bound one soon fills its sites, and then gains less. Another defect may carry more.", "easiest_direction_less_the_perfect_crystal_eV": {"r²SCAN": -3.87, "PBEsol": -3.35, "RPBE": -3.51}, "agreement": "The methods agree on the sign. In r²SCAN, PBEsol and RPBE that flux has a lower activation energy along the boundary. They span 0.52 eV, or 13% of the largest."}, "log10_rates": {"about": "The common logarithm of (kT/h) exp(−E/kT), per second, with that migration barrier as E. The prefactor is assumed, and entropies and correlation are left out, so it may be off by a few powers of ten. It's for a defect that is already there.", "at_100_C": {"easiest direction": {"r²SCAN": -35.9, "PBEsol": -34.0, "RPBE": -29.9, "spread": 6.0}, "perfect crystal": {"r²SCAN": -44.5, "PBEsol": -35.7, "RPBE": -37.9, "spread": 8.8}}, "at_400_C": {"easiest direction": {"r²SCAN": -13.9, "PBEsol": -12.8, "RPBE": -10.6, "spread": 3.3}, "perfect crystal": {"r²SCAN": -18.7, "PBEsol": -13.8, "RPBE": -15.0, "spread": 4.9}}}}, "structures": {"of": "O as an interstitial, or on a site beside an interstitial N atom, at the boundary, relaxed in r²SCAN", "cell_A": [[5.873, 7.6913, 0.0], [-5.873, 7.6913, 0.0], [0.0, 0.0, 31.0727]], "boundary_at_z_A": 15.54, "symbols": "Ta Ta Ta Ta Ta Ta Ta Ta Ta Ta Ta Ta Ta Ta Ta Ta N N N N N N N N N N N N N N N N Ta Ta Ta Ta Ta Ta Ta Ta Ta Ta Ta Ta Ta Ta Ta Ta Ta Ta Ta Ta Ta Ta Ta Ta Ta Ta Ta Ta Ta Ta Ta Ta Ta Ta Ta Ta Ta Ta Ta Ta Ta Ta Ta Ta Ta Ta Ta Ta Ta Ta Ta Ta Ta Ta Ta Ta Ta Ta Ta Ta Ta Ta Ta Ta Ta Ta Ta Ta Ta Ta Ta Ta Ta Ta Ta Ta Ta Ta Ta Ta Ta Ta Ta Ta Ta Ta Ta Ta Ta Ta Ta Ta Ta Ta Ta Ta Ta Ta Ta Ta Ta Ta Ta Ta Ta Ta Ta Ta Ta Ta Ta Ta N N N N N N N N N N N N N N N N N N N N N N N N N N N N N N N N N N N N N N N N N N N N N N N N N N N N N N N N N N N N N N N N N N N N N N N N N N N N N N N N N N N N N N N N N N N N N N N N N N N N N N N N N N N N N N N N O", "lowest_form_A": [[2.2, 0.92, 1.12], [-0.73, 2.7, 30.06], [0.73, 4.76, 1.12], [-2.2, 6.55, 30.06], [-0.73, 8.61, 1.12], [-3.67, 10.39, 30.06], [3.67, 4.76, 1.12], [0.73, 6.55, 30.06], [2.2, 8.61, 1.12], [-0.73, 10.39, 30.06], [0.73, 12.45, 1.12], [-2.2, 14.24, 30.06], [5.14, 8.61, 1.12], [2.2, 10.39, 30.06], [3.67, 12.45, 1.12], [0.73, 14.24, 30.06], [-0.73, 3.06, 1.44], [2.2, 0.39, 30.19], [-2.2, 6.9, 1.44], [0.73, 4.24, 30.19], [-3.67, 10.75, 1.44], [-0.73, 8.08, 30.19], [0.73, 6.9, 1.44], [3.67, 4.24, 30.19], [-0.73, 10.75, 1.44], [2.2, 8.08, 30.19], [-2.2, 14.59, 1.44], [0.73, 11.93, 30.19], [2.2, 10.75, 1.44], [5.14, 8.08, 30.19], [0.73, 14.59, 1.44], [3.67, 11.93, 30.19], [0.73, 2.59, 3.02], [0.73, 0.44, 4.94], [-0.73, 2.12, 6.84], [0.74, 3.81, 8.75], [0.73, 1.65, 10.66], [-0.74, 3.34, 12.57], [2.18, 1.14, 14.47], [-0.74, 2.93, 16.66], [0.72, 1.24, 18.57], [0.74, 3.4, 20.49], [2.2, 1.72, 22.39], [0.73, 0.04, 24.3], [0.74, 2.2, 26.21], [2.2, 0.51, 28.12], [-0.73, 6.44, 3.02], [-0.73, 4.28, 4.94], [-2.2, 5.97, 6.84], [-0.73, 7.66, 8.75], [-0.73, 5.49, 10.65], [-2.2, 7.18, 12.55], [0.71, 5.03, 14.5], [-2.2, 6.77, 16.66], [-0.73, 5.09, 18.57], [-0.73, 7.24, 20.49], [0.74, 5.56, 22.39], [-0.73, 3.88, 24.3], [-0.73, 6.05, 26.21], [0.73, 4.36, 28.12], [-2.2, 10.28, 3.02], [-2.2, 8.13, 4.94], [-3.67, 9.82, 6.84], [-2.2, 11.5, 8.75], [-2.2, 9.34, 10.65], [-3.67, 11.04, 12.57], [-0.71, 8.83, 14.47], [-3.69, 10.6, 16.67], [-2.2, 8.93, 18.58], [-2.2, 11.09, 20.49], [-0.73, 9.41, 22.39], [-2.2, 7.73, 24.3], [-2.2, 9.89, 26.21], [-0.73, 8.2, 28.12], [2.2, 6.44, 3.02], [2.2, 4.28, 4.94], [0.74, 5.97, 6.84], [2.2, 7.66, 8.75], [2.2, 5.49, 10.66], [0.74, 7.18, 12.56], [3.67, 5.0, 14.52], [0.74, 6.76, 16.67], [2.2, 5.08, 18.56], [2.21, 7.24, 20.49], [3.67, 5.56, 22.39], [2.2, 3.88, 24.3], [2.2, 6.05, 26.21], [3.67, 4.36, 28.12], [0.73, 10.28, 3.02], [0.73, 8.13, 4.94], [-0.73, 9.82, 6.84], [0.73, 11.5, 8.75], [0.74, 9.34, 10.66], [-0.74, 11.04, 12.57], [2.21, 8.84, 14.52], [-0.72, 10.6, 16.67], [0.75, 8.93, 18.58], [0.74, 11.1, 20.49], [2.2, 9.41, 22.39], [0.74, 7.73, 24.3], [0.74, 9.89, 26.21], [2.2, 8.2, 28.12], [-0.73, 14.13, 3.02], [-0.73, 11.98, 4.94], [-2.2, 13.66, 6.84], [-0.73, 15.35, 8.75], [-0.73, 13.19, 10.66], [-2.2, 14.88, 12.57], [0.76, 12.72, 14.5], [-2.2, 14.46, 16.66], [-0.73, 12.78, 18.56], [-0.74, 14.94, 20.49], [0.73, 13.25, 22.39], [-0.73, 11.57, 24.3], [-0.73, 13.74, 26.21], [0.73, 12.05, 28.12], [3.67, 10.28, 3.02], [3.67, 8.13, 4.94], [2.2, 9.82, 6.84], [3.67, 11.5, 8.75], [3.67, 9.34, 10.66], [2.21, 11.03, 12.57], [5.14, 8.84, 14.52], [2.21, 10.62, 16.66], [3.67, 8.94, 18.56], [3.67, 11.09, 20.49], [5.14, 9.41, 22.39], [3.67, 7.73, 24.3], [3.67, 9.89, 26.21], [5.14, 8.2, 28.12], [2.2, 14.13, 3.02], [2.2, 11.98, 4.94], [0.73, 13.66, 6.84], [2.2, 15.35, 8.75], [2.2, 13.18, 10.65], [0.73, 14.88, 12.56], [3.67, 12.69, 14.51], [0.73, 14.45, 16.67], [2.2, 12.78, 18.57], [2.2, 14.94, 20.49], [3.67, 13.25, 22.39], [2.2, 11.57, 24.3], [2.2, 13.74, 26.21], [3.67, 12.05, 28.12], [2.2, 0.95, 3.36], [0.74, 2.64, 5.25], [0.73, 0.48, 7.16], [-0.73, 2.17, 9.07], [2.2, 0.01, 10.97], [0.74, 1.69, 12.9], [-0.74, 3.47, 14.66], [2.16, 0.74, 17.07], [-0.74, 2.89, 18.91], [0.73, 1.2, 20.81], [0.74, 3.36, 22.71], [2.2, 1.68, 24.62], [-0.73, 3.84, 26.53], [0.73, 2.16, 28.45], [0.73, 4.8, 3.36], [-0.73, 6.49, 5.25], [-0.73, 4.33, 7.16], [-2.2, 6.01, 9.07], [0.74, 3.85, 10.98], [-0.74, 5.54, 12.89], [-2.2, 7.27, 14.65], [0.73, 4.62, 16.99], [-2.2, 6.73, 18.92], [-0.73, 5.04, 20.81], [-0.73, 7.21, 22.72], [0.74, 5.52, 24.62], [-2.2, 7.68, 26.53], [-0.73, 6.0, 28.45], [-0.73, 8.64, 3.36], [-2.2, 10.33, 5.25], [-2.2, 8.17, 7.16], [-3.67, 9.86, 9.07], [-0.73, 7.7, 10.97], [-2.2, 9.4, 12.85], [-3.75, 11.24, 14.66], [-0.69, 8.44, 17.07], [-3.68, 10.58, 18.91], [-2.2, 8.89, 20.81], [-2.2, 11.05, 22.71], [-0.73, 9.37, 24.62], [-3.67, 11.53, 26.53], [-2.2, 9.85, 28.45], [3.67, 4.8, 3.36], [2.2, 6.49, 5.25], [2.2, 4.33, 7.16], [0.74, 6.01, 9.07], [3.67, 3.86, 10.98], [2.2, 5.55, 12.9], [0.74, 7.32, 14.66], [3.67, 4.61, 16.98], [0.74, 6.73, 18.92], [2.2, 5.04, 20.8], [2.2, 7.21, 22.71], [3.67, 5.52, 24.62], [0.73, 7.68, 26.53], [2.2, 6.0, 28.45], [2.2, 8.64, 3.36], [0.73, 10.33, 5.25], [0.74, 8.17, 7.16], [-0.73, 9.86, 9.07], [2.2, 7.7, 10.97], [0.73, 9.38, 12.9], [-0.65, 11.24, 14.66], [2.21, 8.48, 16.99], [-0.73, 10.58, 18.91], [0.74, 8.89, 20.81], [0.74, 11.05, 22.71], [2.2, 9.37, 24.62], [-0.73, 11.53, 26.53], [0.73, 9.85, 28.45], [0.73, 12.49, 3.36], [-0.73, 14.18, 5.25], [-0.73, 12.02, 7.16], [-2.2, 13.71, 9.07], [0.73, 11.55, 10.98], [-0.73, 13.24, 12.9], [-2.2, 15.0, 14.65], [0.74, 12.31, 16.99], [-2.2, 14.42, 18.91], [-0.74, 12.73, 20.8], [-0.73, 14.9, 22.71], [0.73, 13.21, 24.62], [-2.2, 15.38, 26.53], [-0.73, 13.7, 28.45], [5.14, 8.64, 3.36], [3.67, 10.33, 5.25], [3.67, 8.17, 7.16], [2.2, 9.86, 9.07], [5.14, 7.7, 10.97], [3.67, 9.39, 12.9], [2.21, 11.16, 14.66], [5.14, 8.48, 16.99], [2.21, 10.58, 18.91], [3.67, 8.89, 20.8], [3.67, 11.05, 22.71], [5.14, 9.37, 24.62], [2.2, 11.53, 26.53], [3.67, 9.85, 28.45], [3.67, 12.49, 3.36], [2.2, 14.18, 5.25], [2.2, 12.02, 7.16], [0.73, 13.7, 9.07], [3.67, 11.54, 10.98], [2.21, 13.23, 12.89], [0.74, 15.01, 14.66], [3.67, 12.33, 16.99], [0.73, 14.42, 18.92], [2.2, 12.73, 20.81], [2.2, 14.9, 22.72], [3.67, 13.21, 24.62], [0.73, 15.38, 26.53], [2.2, 13.7, 28.45], [3.67, 1.97, 15.53]], "top_of_the_easiest_route_A": [[2.2, 0.92, 1.12], [-0.73, 2.7, 30.06], [0.73, 4.76, 1.12], [-2.2, 6.55, 30.06], [-0.73, 8.61, 1.12], [-3.67, 10.39, 30.06], [3.67, 4.76, 1.12], [0.73, 6.55, 30.06], [2.2, 8.61, 1.12], [-0.73, 10.39, 30.06], [0.73, 12.45, 1.12], [-2.2, 14.24, 30.06], [5.14, 8.61, 1.12], [2.2, 10.39, 30.06], [3.67, 12.45, 1.12], [0.73, 14.24, 30.06], [-0.73, 3.06, 1.44], [2.2, 0.39, 30.19], [-2.2, 6.9, 1.44], [0.73, 4.24, 30.19], [-3.67, 10.75, 1.44], [-0.73, 8.08, 30.19], [0.73, 6.9, 1.44], [3.67, 4.24, 30.19], [-0.73, 10.75, 1.44], [2.2, 8.08, 30.19], [-2.2, 14.59, 1.44], [0.73, 11.93, 30.19], [2.2, 10.75, 1.44], [5.14, 8.08, 30.19], [0.73, 14.59, 1.44], [3.67, 11.93, 30.19], [0.74, 2.59, 3.01], [0.74, 0.43, 4.93], [-0.73, 2.11, 6.83], [0.74, 3.79, 8.74], [0.74, 1.62, 10.64], [-0.73, 3.3, 12.55], [2.19, 1.11, 14.47], [-0.75, 2.96, 16.66], [0.72, 1.26, 18.58], [0.72, 3.42, 20.5], [2.19, 1.74, 22.4], [0.73, 0.05, 24.31], [0.73, 2.21, 26.21], [2.2, 0.52, 28.12], [-0.73, 6.43, 3.01], [-0.73, 4.27, 4.93], [-2.19, 5.95, 6.83], [-0.72, 7.64, 8.74], [-0.73, 5.47, 10.64], [-2.2, 7.16, 12.54], [0.59, 4.98, 14.42], [-2.25, 6.78, 16.67], [-0.77, 5.12, 18.6], [-0.75, 7.27, 20.5], [0.72, 5.58, 22.4], [-0.74, 3.9, 24.31], [-0.74, 6.06, 26.21], [0.73, 4.36, 28.12], [-2.2, 10.28, 3.01], [-2.2, 8.12, 4.93], [-3.66, 9.8, 6.83], [-2.19, 11.48, 8.74], [-2.19, 9.32, 10.63], [-3.66, 10.97, 12.54], [-0.76, 8.86, 14.5], [-3.7, 10.66, 16.73], [-2.22, 8.95, 18.58], [-2.21, 11.11, 20.5], [-0.74, 9.43, 22.4], [-2.21, 7.74, 24.31], [-2.21, 9.9, 26.21], [-0.74, 8.21, 28.12], [2.2, 6.44, 3.01], [2.21, 4.27, 4.93], [0.74, 5.95, 6.83], [2.21, 7.63, 8.74], [2.21, 5.46, 10.65], [0.75, 7.15, 12.55], [3.88, 4.93, 14.49], [0.65, 6.8, 16.67], [2.19, 5.14, 18.58], [2.19, 7.28, 20.5], [3.66, 5.58, 22.4], [2.19, 3.9, 24.31], [2.2, 6.06, 26.21], [3.67, 4.36, 28.12], [0.74, 10.28, 3.01], [0.74, 8.12, 4.93], [-0.73, 9.8, 6.83], [0.74, 11.48, 8.74], [0.75, 9.31, 10.65], [-0.7, 11.01, 12.55], [2.21, 8.8, 14.53], [-0.76, 10.66, 16.66], [0.72, 8.96, 18.57], [0.72, 11.11, 20.5], [2.19, 9.43, 22.4], [0.73, 7.74, 24.31], [0.73, 9.9, 26.21], [2.2, 8.21, 28.12], [-0.73, 14.13, 3.01], [-0.73, 11.96, 4.93], [-2.19, 13.65, 6.83], [-0.73, 15.33, 8.74], [-0.72, 13.16, 10.64], [-2.2, 14.83, 12.56], [0.85, 12.72, 14.49], [-2.16, 14.5, 16.68], [-0.72, 12.81, 18.6], [-0.74, 14.96, 20.5], [0.72, 13.27, 22.4], [-0.74, 11.59, 24.31], [-0.74, 13.75, 26.21], [0.73, 12.05, 28.12], [3.67, 10.28, 3.01], [3.68, 8.12, 4.93], [2.21, 9.8, 6.83], [3.68, 11.48, 8.74], [3.68, 9.31, 10.65], [2.22, 10.99, 12.56], [5.14, 8.82, 14.52], [2.2, 10.64, 16.66], [3.66, 8.96, 18.57], [3.66, 11.11, 20.5], [5.13, 9.43, 22.4], [3.66, 7.74, 24.31], [3.67, 9.9, 26.21], [5.14, 8.21, 28.12], [2.2, 14.13, 3.01], [2.21, 11.96, 4.93], [0.74, 13.64, 6.83], [2.21, 15.33, 8.74], [2.21, 13.16, 10.64], [0.74, 14.86, 12.54], [3.65, 12.69, 14.5], [0.74, 14.46, 16.67], [2.19, 12.8, 18.59], [2.19, 14.96, 20.5], [3.66, 13.27, 22.41], [2.19, 11.59, 24.31], [2.2, 13.75, 26.21], [3.67, 12.05, 28.12], [2.2, 0.95, 3.36], [0.74, 2.63, 5.25], [0.74, 0.46, 7.15], [-0.73, 2.14, 9.06], [2.21, -0.02, 10.95], [0.75, 1.66, 12.9], [-0.8, 3.45, 14.64], [2.16, 0.76, 17.05], [-0.76, 2.91, 18.93], [0.72, 1.22, 20.82], [0.73, 3.38, 22.72], [2.2, 1.69, 24.62], [-0.74, 3.85, 26.53], [0.73, 2.16, 28.45], [0.74, 4.79, 3.36], [-0.73, 6.48, 5.25], [-0.73, 4.31, 7.15], [-2.19, 5.99, 9.05], [0.75, 3.82, 10.96], [-0.76, 5.53, 12.84], [-2.19, 7.28, 14.65], [0.64, 4.67, 17.11], [-2.22, 6.75, 18.93], [-0.75, 5.06, 20.82], [-0.74, 7.22, 22.72], [0.73, 5.54, 24.63], [-2.21, 7.69, 26.53], [-0.74, 6.01, 28.45], [-0.73, 8.64, 3.36], [-2.2, 10.32, 5.25], [-2.19, 8.16, 7.15], [-3.66, 9.84, 9.05], [-0.72, 7.67, 10.96], [-2.18, 9.36, 12.81], [3.53, 2.34, 15.37], [-0.75, 8.47, 17.02], [-3.69, 10.61, 18.91], [-2.21, 8.91, 20.81], [-2.21, 11.07, 22.72], [-0.74, 9.38, 24.62], [-3.68, 11.54, 26.53], [-2.2, 9.85, 28.45], [3.67, 4.79, 3.36], [2.21, 6.48, 5.25], [2.21, 4.31, 7.15], [0.74, 5.99, 9.06], [3.69, 3.83, 10.96], [2.21, 5.49, 12.84], [0.72, 7.24, 14.66], [3.75, 4.66, 17.1], [0.71, 6.77, 18.92], [2.19, 5.07, 20.81], [2.19, 7.22, 22.72], [3.66, 5.54, 24.62], [0.73, 7.69, 26.53], [2.2, 6.01, 28.45], [2.2, 8.64, 3.36], [0.74, 10.32, 5.25], [0.74, 8.16, 7.15], [-0.72, 9.84, 9.06], [2.21, 7.67, 10.97], [0.74, 9.34, 12.91], [-0.48, 11.23, 14.62], [2.19, 8.49, 16.97], [-0.74, 10.6, 18.92], [0.72, 8.91, 20.82], [0.72, 11.07, 22.72], [2.2, 9.38, 24.63], [-0.74, 11.54, 26.53], [0.73, 9.85, 28.45], [0.74, 12.48, 3.36], [-0.73, 14.17, 5.25], [-0.73, 12.0, 7.15], [-2.19, 13.68, 9.06], [0.75, 11.52, 10.96], [-0.69, 13.22, 12.85], [-2.19, 14.9, 14.66], [0.74, 12.32, 17.02], [-2.21, 14.46, 18.92], [-0.75, 12.76, 20.82], [-0.74, 14.92, 22.72], [0.73, 13.23, 24.63], [-2.21, 15.38, 26.53], [-0.74, 13.7, 28.45], [5.14, 8.64, 3.36], [3.68, 10.32, 5.25], [3.68, 8.16, 7.16], [2.21, 9.83, 9.06], [5.15, 7.67, 10.97], [3.67, 9.34, 12.9], [2.24, 11.11, 14.64], [5.14, 8.49, 16.99], [2.19, 10.59, 18.92], [3.66, 8.91, 20.82], [3.66, 11.07, 22.72], [5.13, 9.38, 24.63], [2.2, 11.54, 26.53], [3.67, 9.85, 28.45], [3.67, 12.48, 3.36], [2.21, 14.17, 5.25], [2.21, 12.0, 7.15], [0.74, 13.68, 9.06], [3.68, 11.51, 10.96], [2.23, 13.22, 12.86], [0.73, 14.98, 14.65], [3.65, 12.33, 17.02], [0.73, 14.45, 18.93], [2.19, 12.75, 20.82], [2.19, 14.92, 22.72], [3.66, 13.23, 24.63], [0.73, 15.38, 26.53], [2.2, 13.7, 28.45], [-3.68, 12.25, 15.3]]}, "run_times": ["search for forms and paths on the learned potential PET-MAD (257 atoms): 8,043 s on 16 vCPUs (Intel Xeon).", "r²SCAN relaxations of forms, paths and saddles in the DFT code, 8 runs (257 atoms): 732 to 5,410 s each on 16 vCPUs (AMD EPYC, AMD EPYC 9755, Intel Xeon, Intel Xeon 6975P-C, Intel Xeon Platinum 8259CL).", "search for forms and paths on the learned potential PET-MAD, 9 runs (129 to 257 atoms): 3 to 3,038 s each on 8 vCPUs (AMD EPYC, Intel Xeon).", "r²SCAN relaxations of forms, paths and saddles in the DFT code, in which at least one calculation stopped for want of memory, 2 runs: 1,260 to 1,333 s each on 16 vCPUs (AMD EPYC).", "r²SCAN relaxations of forms, paths and saddles in the DFT code, 2 runs (257 atoms): 684 to 877 s each on 32 vCPUs (AMD EPYC).", "r²SCAN single point, with a search for lower electronic states, in the DFT code, 7 runs (129 to 257 atoms): 39 to 112 s each on one H100.", "PBEsol stresses of the perfect crystal, for its lattice, in the DFT code (2 atoms): 7 s on 16 vCPUs (AMD EPYC).", "PBEsol single point, with a search for lower electronic states, in the DFT code, 5 runs (129 to 257 atoms): 30 to 57 s each on one H100.", "RPBE stresses of the perfect crystal, for its lattice, in the DFT code (2 atoms): 10 s on 16 vCPUs (AMD EPYC).", "RPBE single point, with a search for lower electronic states, in the DFT code, 5 runs (129 to 257 atoms): 24 to 64 s each on one H100.", "r²SCAN relaxations of forms, paths and saddles in the DFT code, 2 runs (129 atoms): 661 to 1,578 s each on 8 vCPUs (AMD EPYC, Intel Xeon).", "r²SCAN single point, with a search for lower electronic states, in the DFT code (128 atoms): 2,145 s on 16 vCPUs (Intel Xeon).", "PBEsol single point, with a search for lower electronic states, in the DFT code (128 atoms): 1,589 s on 16 vCPUs (Intel Xeon).", "RPBE single point, with a search for lower electronic states, in the DFT code (128 atoms): 1,427 s on 16 vCPUs (Intel Xeon)."]}